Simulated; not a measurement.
{"film": "amorphous In–Ga–Zn oxide (In:Ga:Zn = 2:1:2)", "defect": "an added N₂ molecule", "series": "N₂ molecules in amorphous In–Ga–Zn oxide (In:Ga:Zn = 2:1:2), from site to site", "method": "Plane-wave PAW DFT in our DFT code, at the one k-point (¼, ¼, ¼) and at the film's own fixed lattice. r²SCAN found the structures, with the middle of a smooth cutoff at 330 eV in the searches and then at 540 eV. HSE06, DD-PBE0 and HISS are single points at those structures, at 510 eV. DD-PBE0 has 1/ε∞ = 0.265 of exact exchange, by the film's calculated ε∞, and HISS is a double range-separated hybrid. An even number of electrons was relaxed without spin, and then tested for a lower magnetic state in r²SCAN, but not in the hybrids. \"HSE06, relaxed\" is no single point, but has each structure converged again in HSE06. At each charge DFT relaxed starting structures about the site. Where a first round of those gave a form of the wanted sort, with an even number of electrons, a learned potential proposed more. The lowest form of that sort was taken, which needn't be the lowest in the cell. Where hops were searched, it then settled, step by step, into any lower minimum that it reaches with its charge kept, either over less than 0.2 eV or, if that minimum is no hop away, by a way no higher than its lowest hop. The film wasn't annealed about it. Only whole, neutral N₂ was searched. The first starts lay within about 3.5 Å of the chosen O, and were followed wherever they relaxed to. No dispersion correction was added, which would lower a molecule's energy in the film. Its turning and rattling are treated as harmonic vibrations, which is crude in a wide void. A formation energy counts from the free molecule at rest. The edges are from a 2×2×2 mesh through Γ. Electrons that spread over more than a quarter of the atoms are the band's, and give no value. Atoms' charges and spins, lengths and harmonic wavenumbers are r²SCAN's, the last with all but the defect's own atoms held. A free energy adds the ideal gases, those atoms' modes and an O₂'s spin states, less the chosen O's three modes for each O of the film that those atoms include or replace, and no other change in the film's vibrations or edges. To see whether the glass itself had relaxed, each of r²SCAN's forms was undone and relaxed, which can miss a gain. A form one hop away wasn't, and may include one. It's the end of a hop that was recorded, and others may end lower. In, Ga and Zn count as bonded to O, F or N within 2.65, 2.35 and 2.5 Å, and to Cl within 0.35 more. Two anions are bonded within 2.1 Å, or 2.3 with Cl. A metal's count of O leaves out an added O₂. Its bond to O is broken or made if it passes that length by 0.15 Å on both sides. Coordinates are in Å from the middle of the defect's anions, or from the O that has most of a lone hole, as are a form's distances to the chosen site and to other forms. The film's change leaves out any atom that is added or taken out, with its bonds.", "film's_making": "The film is modelled by 7 cubic, periodic and stoichiometric cells of 161 atoms, with no surface and no hydrogen of their own. A learned potential cooled each from a melt, at 10 K/ps from 1,900 to 700 K, at no pressure. 1 more of this film's cells was dropped for beginning to crystallise. r²SCAN relaxed the cells to zero pressure, though a cube keeps a shear stress of about 1 GPa, and aged them: it put a vacancy (neutral, and +2) or a proton at each O, or a hydride beside each metal atom, relaxed, undid that and relaxed again, and kept any form that was over 0.04 eV lower with no O–O or metal–metal bond. A wider search can still find lower ones. A sputtered or ALD film isn't made so, and its structure may differ.", "known_errors": "At 30 sites of ten such defects in three compositions, r²SCAN's search was repeated with up to twice the starts and other random shakes. Of their 55 forms, 51 kept their energy within 0.05 eV. The other four differed by 0.3 to 0.5 eV (20 to 35% of r²SCAN's mean gap), two each way, so a search can miss a lower form. In cells four times as large, relaxed again in r²SCAN at the lower cutoff and with no new search, 55 formation energies moved by 0.13 eV, and 39 levels by 0.12 (root mean squares; both about 9% of that gap). Those of charged added O, of two holes and of two trapped electrons moved by up to 0.5. At the same structures, 16 r²SCAN levels differed in VASP by 0.04 eV, and 47 formation energies by 0.08 (root mean squares; 3 and 6% of that gap).", "lab_check": "No energy or level of this defect in an amorphous film was compared with a measurement, so those and their trends with composition are unchecked.", "cell": {"atoms": "In28 Ga14 Zn28 O91", "side_Å": 12.72, "film's_density_g/cm³": 6.03}, "site": "cell 4, site 116, an O that was chosen beside its cell's widest void", "cell's_gap_eV": {"r²SCAN": 1.25, "HSE06": 2.37, "DD-PBE0": 3.21, "HISS": 3.31, "HSE06, relaxed": 2.43}, "charges": [{"charge": "0", "starting_structures": "27", "it_is": "an N₂ molecule", "bonds": ["N–N at 1.097 Å"], "its_anions": [{"atom": "N", "its_metals_(and_how_many_O_each_has)": "none", "Bader_charge_e": -0.04}, {"atom": "N", "its_metals_(and_how_many_O_each_has)": "Zn at 2.41 Å (4 O)", "Bader_charge_e": -0.07}], "from_the_chosen_site_Å": 2.34, "film's_change": {"furthest_move": "O by 0.44 Å"}, "atoms_within_3.5_Å_xyz": "N -0.39 -0.36 -0.14; N 0.39 0.36 0.14; O 1.16 0.69 -2.25; O 0.84 -2.59 -0.57; Zn -0.08 -2.59 1.13; O -0.11 1.35 2.49; Zn 2.00 1.85 -0.84; O -2.87 0.21 0.41; O 2.49 -1.09 1.20; In -1.99 0.50 2.24; O -1.24 -1.50 2.35; Ga -0.43 1.39 -2.80; O 0.72 3.22 0.04; Ga -0.26 2.91 1.55; O -1.51 2.40 -1.72; Ga 2.62 -2.12 -0.47", "its_own_atoms'_wavenumbers_cm⁻¹": [2353, 302, 272, 214, 161, 108], "formation_energy_eV": {"r²SCAN": 1.11, "HSE06": 1.49, "DD-PBE0": 1.46, "HISS": 1.33}, "to_add_for_a_free_energy_eV": {"against": "1 bar of N₂", "100 °C": 0.61}}], "notes": ["At charge 0, relaxing in HSE06 led to another structure, with a move of 0.6 Å, so that has no value.", "HSE06's relaxation of the perfect film moved an atom by 0.7 Å, so its formation energies may include a change of the film's own."], "note_on_the_runs": "A run of rough relaxations has up to four, with the time of all and the steps of the longest.", "run_times": ["rough r²SCAN relaxations of a search, in our DFT code, 8 runs (161 to 163 atoms): 66 to 1,639 s each on 4 vCPUs (AMD EPYC, Intel Xeon).", "relaxations with a learned potential, and not DFT (163 atoms): 6 s on one shared H100.", "r²SCAN relaxation and single point, in our DFT code (163 atoms): 204 s on 8 vCPUs (AMD EPYC).", "single points in HSE06, DD-PBE0, HISS, with the search for lower states, in our DFT code (163 atoms): 46 s on one H100.", "HSE06 relaxation and single point, in our DFT code (163 atoms): 27 s on one H100.", "r²SCAN force constants by finite differences, in our DFT code, 2 runs (161 to 163 atoms): 334 to 345 s each on 8 vCPUs (AMD EPYC, Intel Xeon).", "the molecule N₂ in each method, with its modes, in our DFT code (2 atoms): 119 s on 8 vCPUs (AMD EPYC).", "rough r²SCAN relaxations of a search, in our DFT code (161 atoms): 46 s on 8 vCPUs (AMD EPYC).", "r²SCAN relaxation and single point, in our DFT code (161 atoms): 18 s on one H200.", "single points in HSE06, DD-PBE0, HISS, with the search for lower states, in our DFT code (161 atoms): 37 s on one H200.", "HSE06 relaxation and single point, in our DFT code (161 atoms): 30 s on one H200.", "single points in r²SCAN, HSE06, DD-PBE0, HISS, with the search for lower states, in our DFT code (161 atoms): 116 s on one H200.", "single points in HSE06, with the search for lower states, in our DFT code (161 atoms): 42 s on one H200."]}